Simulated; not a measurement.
{"series": "Ordered monolayers: R = 12,12,12-trifluorododecyl; bare Ir(111); 4.49 molecules per nm²", "what_changes": "the head", "about": "These values are gathered from the members' own records, and the series may have further members that aren't given here. A pair of members is compared in the methods that have both. The methods disagree on it if two put it in opposite orders, each by more than any stated margin, and it's otherwise too close to tell if one is within that margin. Signs are counted likewise. A percentage is null where the mean size is within the margin. Agreement between methods doesn't show that they're right.", "quantities": [{"quantity": "the energy of the equation, per molecule, in eV", "methods_and_checks": ["Plane-wave PAW DFT in VASP 6.6.1, at 0 K with no vibrations. rev-vdW-DF2 relaxed the structures, and r²SCAN+rVV10, optB88-vdW and BEEF-vdW are single points on those. These calculations missed our marks against measured monolayers, as their changes of work function are off by 69 to 87%, mostly too negative, and their energies are unchecked. A second, harder search of 55 random layers found a packing over 0.1 eV lower for 3 of them, by up to 0.3 eV (16%). It moved their changes of work function, which depend strongly on the packing, by about 0.14 eV (12%) on average, and by up to 1.6 eV."], "members": [{"member": "R–COOH → RCOO* + ½ H₂", "rev-vdW-DF2": -1.76, "r²SCAN+rVV10": -1.99, "optB88-vdW": -2.27, "BEEF-vdW": -1.22}, {"member": "R–PO(OH)₂ → RPO₃H* + ½ H₂", "rev-vdW-DF2": -2.24, "r²SCAN+rVV10": -2.5, "optB88-vdW": -2.77, "BEEF-vdW": -1.61}, {"member": "R–SH → RS* + ½ H₂", "rev-vdW-DF2": -2.71, "r²SCAN+rVV10": -2.91, "optB88-vdW": -3.06, "BEEF-vdW": -2.09}], "agreement": {"margin": 0.1, "all methods": {"on_each_member's_sign": {"agree": 3, "disagree": 0}, "on_each_pair's_order": {"agree": 3, "disagree": 0}}, "r²SCAN+rVV10 against rev-vdW-DF2": {"on_each_member's_sign": {"agree": 3, "disagree": 0}, "on_each_pair's_order": {"agree": 3, "disagree": 0}, "mean_difference": -0.23, "mean_absolute_difference_as_percent_of_the_mean_size": 10.3, "mean_absolute_difference_in_changes_between_members_as_percent_of_their_mean_size": 6.3}, "optB88-vdW against rev-vdW-DF2": {"on_each_member's_sign": {"agree": 3, "disagree": 0}, "on_each_pair's_order": {"agree": 3, "disagree": 0}, "mean_difference": -0.463, "mean_absolute_difference_as_percent_of_the_mean_size": 20.7, "mean_absolute_difference_in_changes_between_members_as_percent_of_their_mean_size": 18.9}, "BEEF-vdW against rev-vdW-DF2": {"on_each_member's_sign": {"agree": 3, "disagree": 0}, "on_each_pair's_order": {"agree": 3, "disagree": 0}, "mean_difference": 0.597, "mean_absolute_difference_as_percent_of_the_mean_size": 26.7, "mean_absolute_difference_in_changes_between_members_as_percent_of_their_mean_size": 9.5}}}, {"quantity": "the change of work function, in eV", "methods_and_checks": ["Plane-wave PAW DFT in VASP 6.6.1, at 0 K with no vibrations. rev-vdW-DF2 relaxed the structures, and r²SCAN+rVV10, optB88-vdW and BEEF-vdW are single points on those. These calculations missed our marks against measured monolayers, as their changes of work function are off by 69 to 87%, mostly too negative, and their energies are unchecked. A second, harder search of 55 random layers found a packing over 0.1 eV lower for 3 of them, by up to 0.3 eV (16%). It moved their changes of work function, which depend strongly on the packing, by about 0.14 eV (12%) on average, and by up to 1.6 eV."], "members": [{"member": "R–COOH → RCOO* + ½ H₂", "rev-vdW-DF2": -0.19, "r²SCAN+rVV10": -0.17, "optB88-vdW": -0.13, "BEEF-vdW": 0.0}, {"member": "R–PO(OH)₂ → RPO₃H* + ½ H₂", "rev-vdW-DF2": -0.37, "r²SCAN+rVV10": -0.32, "optB88-vdW": -0.3, "BEEF-vdW": -0.17}, {"member": "R–SH → RS* + ½ H₂", "rev-vdW-DF2": -0.29, "r²SCAN+rVV10": -0.26, "optB88-vdW": -0.23, "BEEF-vdW": -0.11}], "agreement": {"margin": 0.3, "all methods": {"on_each_member's_sign": {"agree": 0, "disagree": 0, "too_close_to_tell": 3}, "on_each_pair's_order": {"agree": 0, "disagree": 0, "too_close_to_tell": 3}}, "r²SCAN+rVV10 against rev-vdW-DF2": {"on_each_member's_sign": {"agree": 1, "disagree": 0, "too_close_to_tell": 2}, "on_each_pair's_order": {"agree": 0, "disagree": 0, "too_close_to_tell": 3}, "mean_difference": 0.0333, "mean_absolute_difference_as_percent_of_the_mean_size": null, "mean_absolute_difference_in_changes_between_members_as_percent_of_their_mean_size": null}, "optB88-vdW against rev-vdW-DF2": {"on_each_member's_sign": {"agree": 0, "disagree": 0, "too_close_to_tell": 3}, "on_each_pair's_order": {"agree": 0, "disagree": 0, "too_close_to_tell": 3}, "mean_difference": 0.0633, "mean_absolute_difference_as_percent_of_the_mean_size": null, "mean_absolute_difference_in_changes_between_members_as_percent_of_their_mean_size": null}, "BEEF-vdW against rev-vdW-DF2": {"on_each_member's_sign": {"agree": 0, "disagree": 0, "too_close_to_tell": 3}, "on_each_pair's_order": {"agree": 0, "disagree": 0, "too_close_to_tell": 3}, "mean_difference": 0.19, "mean_absolute_difference_as_percent_of_the_mean_size": null, "mean_absolute_difference_in_changes_between_members_as_percent_of_their_mean_size": null}}}]}